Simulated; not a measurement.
{"material": "P-3m1 Ta₂C(01-11) on Fm-3m MgO(100)", "family": "metals on semiconductors and insulators", "design": {"substrate": "MgO", "film": "Ta2C", "fit": 1}, "method": "One abrupt interface between two stoichiometric slabs in vacuum, at 0 K, with the film strained to the substrate. Indices are on the axes of each space group's standard setting. Each crystal was relaxed beforehand in r²SCAN+rVV10 in VASP. The learned potential PET-MAD ranked its faces and endings, and with D3 chose the arrangement, and but for magnetic metals and some other magnets set the film's thinning and inner displacements and each slab's far face, which DFT holds as they are. r²SCAN+rVV10 in our DFT code (PAW, 480 eV, dipole correction) relaxed up to 6 Å on each side of the interface, and the same atoms of each slab alone, for up to three pairs of endings. The values are those of the pair with the highest work of separation less the cost of its two cuts, which is the potential's less what the bare slabs gain in DFT. Band edges are those of the unstrained bulk crystals in HSE06, plus any spin–orbit shift from r²SCAN in VASP, lined up by the atoms' potentials in each slab's middle, and followed to the interface along any field there.", "check_against_measurements": {"summary": "The barriers were compared with published measurements on 249 pairs, whatever face was measured and with a pair's two barriers related by its measured gap, and were 0.45 eV off for electrons and 0.53 for holes (root mean square), with the largest misses on wide gaps. Their differences between two substrates under one metal beat predicting none, though for electrons only narrowly without the gaps of over 5 eV, but those between two metals on one substrate didn't: they were 0.44 eV off against 0.38, though 70% of those measured at 0.2 eV or more had the right sign. The works were compared with those of 62 pairs, mostly from liquid drops on ceramics or glass and then raised by 28% (the median by which the solid metals' calculated surface energies exceed their liquids' measured surface tensions), and were 0.76 J/m² too high on average, most of all on nitrides, SiC and diamond, and their differences were worse than predicting none (1.04 against 0.54 J/m²). The dipole is unchecked. Where two metals' barriers were calculated to differ by 0.65 eV or more, the measured difference was typically a third of that, so a ranking of metals is the calculation's, and may not hold in real contacts. The 25 electron barriers that were calculated at 0.6 eV or less, with 1.5 eV or more for holes, were 0.5 eV too low on average. About a fifth of the library was added after this comparison: most of its magnets, ordered alloys and semimetals, every crystal of over 24 atoms, and those with Pr, Nd or a noble gas. Eleven electron barriers with those metals, seven of them Cr's, were then 0.77 eV off, or 0.43 without Cr on BN, which was 2.2 eV too low. Three more were stopped unfinished.", "properties": {"electron barrier": {"bar": "missed, with an error in a change of substrate of 0.63 eV, against a bar of 0.40 and 1.31 for predicting no change", "least_change_taken_as_resolved": "0.65 eV"}, "hole barrier": {"bar": "missed, with an error in a change of substrate of 0.80 eV, against a bar of 0.40 and 1.71 for predicting no change", "least_change_taken_as_resolved": "0.8 eV"}}, "failed": {"a barrier's change between two metals on one substrate": "an error of 0.44 eV, against a bar of 0.40 and 0.38 for predicting no change", "work of separation": "an error in a change of 1.04 J/m², against a bar of 0.45 and 0.54 for predicting no change"}}, "known_limit": "Against measurements of liquid metals on crystals with a gap, this method's works of separation did worse than predicting no change. They are those of ideal, clean faces, and can be many times the measured ones, above all on diamond, SiC and nitrides. Our DFT code often warns that a k-mesh, which is shifted off Γ, lacks the crystal's symmetry. For 107 bulk crystals with that warning, the HSE06 gaps were within 0.1 eV of VASP's. Its effect on the slabs is untested.", "warnings": ["Nothing tests how far the two crystals would react in time, or whether this interface could be grown. Other faces, endings or oxygen contents can give very different values."], "substrate": {"formula": "MgO", "space_group": "Fm-3m", "lattice_lengths_A": [4.185, 4.185, 4.185], "face": "(100)", "cells_in_the_ending": 1, "outer_planes_before_relaxing": "MgO, MgO at 2.1 Å", "on_the_relaxed_bare_face": "each element's outermost atom lies at a depth of 0.0 Å for O and 0.0 Å for Mg", "hse06_gap_eV": 6.69, "r2scan_rvv10_gap_without_spin_orbit_coupling_eV": 5.78, "spin_orbit_coupling_included": false, "bare_ionisation_energy_eV": 6.3, "bare_electron_affinity_eV": -0.39}, "film": {"formula": "Ta2C", "space_group": "P-3m1", "lattice_lengths_A": [3.103, 3.103, 4.935], "face": "(01-11)", "cells_in_the_ending": 1, "outer_planes_before_relaxing": "TaC, Ta at 0.4 Å, TaC at 2.5 Å, Ta at 2.7 Å", "on_the_relaxed_bare_face": "each element's outermost atom lies at a depth of 0.0 Å for C and 0.1 Å for Ta", "note": "The lattice lengths are the unstrained crystal's, and the bare levels the strained film's.", "bare_work_function_eV": 4.52}, "fit": "3 cells of Ta₂C(01-11) on 6 of MgO(100), with [11-2-3] along [011], in 52.5 Å² and 153 atoms; the film is strained by +3.0% and −2.5% in the plane and −0.1% along its normal", "values": {"electron_barrier_eV": 3.02, "hole_barrier_eV": 3.67, "work_of_separation_J_per_m2": 1.24, "shortest_distance_across_A": 2.16, "interface_dipole_eV": 1.89}, "standard_errors": {}, "definitions": {"electron_barrier_eV": "The substrate's conduction edge less the Fermi level.", "hole_barrier_eV": "The Fermi level less the substrate's valence edge.", "work_of_separation_J_per_m2": "The energy to part the interface into two relaxed slabs, with the film still strained.", "shortest_distance_across_A": "The shortest distance between an atom of the substrate and one of the film.", "interface_dipole_eV": "How far joining raises the film's levels against the substrate's, from where a common vacuum level puts them."}, "search": ["the learned potential PET-MAD, with D3's dispersion, relaxed 32 placings, and has a work of separation of 1.55 J/m² for this one", "MgO ends, before relaxing and in one cell of its face, in MgO, MgO at 2.1 Å", "Ta₂C ends, before relaxing and in one cell of its face, in TaC, Ta at 0.4 Å, TaC at 2.5 Å, Ta at 2.7 Å"], "other_endings": [], "bonding": "shortest distance across 2.16 Å (Ta–O, the film's atom first); contacts within 1.17 times their covalent radii and 0.7 Å of both atoms' shortest: Ta–O 5.7 per nm² at 2.16–2.69 Å, C–Mg 3.8 per nm² at 2.47–2.48 Å, Ta–Mg 15.2 per nm² at 2.93–3.53 Å", "structure": {"cell_A": [[-5.918, 0.0, 0.0], [-2.959, -8.877, 0.0], [0.0, 0.0, 43.2]], "symbols": "Mg O Mg O Mg O Mg O Mg O Mg O Mg O Mg O Mg O Mg O Mg O Mg O Mg O Mg O Mg O Mg O Mg O Mg O Mg O Mg O Mg O Mg O Mg O Mg O Mg O Mg O Mg O Mg O Mg O Mg O Mg O Mg O Mg O Mg O Mg O Mg O Mg O Mg O Mg O Mg O Mg O Mg O Mg O Mg O Mg O Mg O Mg O Mg O Mg O Mg O Mg O Mg O Mg O Mg O Ta C Ta Ta C Ta Ta C Ta Ta C Ta Ta C Ta Ta C Ta Ta C Ta Ta C Ta Ta C Ta Ta C Ta Ta C Ta Ta C Ta Ta C Ta Ta C Ta Ta C Ta", "substrate_atoms": 108, "positions_from_the_learned_potential_A": [[-5.92, -5.92, 7.2], [-4.44, -4.44, 7.18], [-4.44, -4.44, 9.29], [-5.92, -5.92, 9.3], [-2.96, -2.96, 11.38], [-4.44, -4.44, 11.4], [-4.44, -4.44, 13.48], [-5.92, -2.96, 13.48], [-5.92, -5.92, 15.57], [-4.44, -4.44, 15.57], [-4.44, -4.44, 17.67], [-2.96, -5.92, 17.67], [-5.91, -5.92, 19.76], [-4.43, -4.44, 19.75], [-4.42, -4.45, 21.86], [-5.87, -5.93, 21.85], [-5.85, -5.86, 24.06], [-4.3, -4.49, 23.97], [-5.92, -2.96, 7.2], [-4.44, -1.48, 7.18], [-4.44, -1.48, 9.29], [-5.92, -2.96, 9.3], [-2.96, -0.0, 11.38], [-4.44, -1.48, 11.4], [-4.44, -1.48, 13.48], [-5.92, -0.0, 13.48], [-5.92, -2.96, 15.57], [-4.44, -1.48, 15.57], [-4.44, -1.48, 17.67], [-2.96, -2.96, 17.67], [-5.92, -2.96, 19.76], [-4.44, -1.47, 19.75], [-4.46, -1.47, 21.85], [-5.91, -2.95, 21.83], [-5.95, -2.89, 24.0], [-4.54, -1.45, 23.87], [-2.96, -5.92, 7.2], [-1.48, -4.44, 7.18], [-1.48, -4.44, 9.29], [-2.96, -5.92, 9.3], [-5.92, -2.96, 11.38], [-1.48, -4.44, 11.4], [-1.48, -4.44, 13.48], [-2.96, -2.96, 13.48], [-2.96, -5.92, 15.57], [-1.48, -4.44, 15.57], [-1.48, -4.44, 17.67], [-5.92, -5.92, 17.67], [-2.95, -5.92, 19.76], [-7.39, -4.44, 19.75], [-7.36, -4.44, 21.84], [-2.94, -5.94, 21.84], [-2.84, -5.95, 23.94], [-7.3, -4.42, 23.83], [-2.96, -2.96, 7.2], [-1.48, -1.48, 7.18], [-1.48, -1.48, 9.29], [-2.96, -2.96, 9.3], [-0.0, -0.0, 11.38], [-1.48, -1.48, 11.4], [-1.48, -1.48, 13.48], [-2.96, -0.0, 13.48], [-2.96, -2.96, 15.57], [-1.48, -1.48, 15.57], [-1.48, -1.48, 17.67], [-5.92, -2.96, 17.67], [-2.96, -2.96, 19.76], [-1.49, -1.48, 19.75], [-1.52, -1.48, 21.86], [-2.97, -2.97, 21.82], [-2.97, -3.01, 23.89], [-1.64, -1.51, 23.95], [-2.96, -0.0, 7.2], [-4.44, -7.4, 7.18], [-4.44, -7.4, 9.29], [-2.96, -0.0, 9.3], [-2.96, -5.92, 11.38], [-4.44, -7.4, 11.4], [-4.44, -7.4, 13.48], [-5.92, -5.92, 13.48], [-5.92, -8.88, 15.57], [-4.44, -7.4, 15.57], [-4.44, -7.4, 17.67], [-0.0, -0.0, 17.67], [-5.92, -8.87, 19.76], [-4.44, -7.4, 19.75], [-4.45, -7.41, 21.86], [-5.93, -8.86, 21.85], [-3.07, -0.01, 24.02], [-4.44, -7.47, 24.08], [-0.0, -0.0, 7.2], [-7.4, -7.4, 7.18], [-7.4, -7.4, 9.29], [-0.0, -0.0, 9.3], [-5.92, -5.92, 11.38], [-7.4, -7.4, 11.4], [-7.4, -7.4, 13.48], [-2.96, -5.92, 13.48], [0.0, 0.0, 15.57], [-7.4, -7.4, 15.57], [-7.4, -7.4, 17.67], [-5.92, -8.88, 17.67], [-2.97, -8.87, 19.77], [-7.39, -7.4, 19.75], [-7.37, -7.39, 21.86], [-2.99, -8.86, 21.86], [-0.03, -0.01, 23.98], [-7.34, -7.34, 23.95], [-6.34, -5.29, 35.96], [-4.47, -4.26, 36.02], [-2.58, -3.25, 35.72], [-4.62, -4.25, 33.7], [-2.68, -3.22, 33.6], [-7.64, -5.17, 33.42], [-2.9, -3.16, 31.42], [-1.92, -5.07, 31.23], [-5.88, -4.02, 31.04], [-2.15, -4.99, 29.05], [-6.11, -3.95, 28.88], [-4.15, -2.91, 28.74], [-6.3, -3.88, 26.81], [-4.3, -2.81, 26.5], [-3.5, -4.71, 26.45], [-7.32, -8.25, 35.96], [-5.46, -7.22, 36.02], [-3.57, -6.21, 35.72], [-5.6, -7.2, 33.7], [-3.66, -6.18, 33.6], [-8.63, -8.13, 33.42], [-3.88, -6.12, 31.42], [-2.91, -8.03, 31.23], [-6.86, -6.98, 31.04], [-3.13, -7.93, 29.04], [-7.1, -6.91, 28.83], [-5.15, -5.89, 28.69], [-7.3, -6.89, 26.65], [-5.41, -5.77, 26.44], [-4.37, -7.64, 26.33], [-5.35, -2.33, 35.96], [-3.48, -1.3, 36.02], [-1.6, -0.29, 35.72], [-3.63, -1.29, 33.7], [-1.69, -0.27, 33.6], [-6.65, -2.21, 33.42], [-1.91, -0.2, 31.42], [-0.94, -2.11, 31.23], [-4.89, -1.06, 31.04], [-1.15, -2.01, 29.06], [-5.1, -0.98, 28.87], [-6.1, -8.81, 28.69], [-5.22, -0.94, 26.75], [-6.25, -8.76, 26.43], [-2.32, -1.76, 26.44]], "relaxed_positions_A": [[-5.92, -5.92, 7.2], [-4.44, -4.44, 7.18], [-4.44, -4.44, 9.29], [-5.92, -5.92, 9.3], [-2.96, -2.96, 11.38], [-4.44, -4.44, 11.4], [-4.44, -4.44, 13.48], [-5.92, -2.96, 13.48], [-5.92, -5.92, 15.57], [-4.44, -4.44, 15.57], [-4.44, -4.44, 17.67], [-2.96, -5.92, 17.67], [-5.91, -5.92, 19.76], [-4.43, -4.44, 19.76], [-4.42, -4.45, 21.87], [-5.87, -5.93, 21.87], [-5.87, -5.86, 24.05], [-4.33, -4.49, 23.98], [-5.92, -2.96, 7.2], [-4.44, -1.48, 7.18], [-4.44, -1.48, 9.29], [-5.92, -2.96, 9.3], [-2.96, -0.0, 11.38], [-4.44, -1.48, 11.4], [-4.44, -1.48, 13.48], [-5.92, 0.0, 13.48], [-5.92, -2.96, 15.57], [-4.44, -1.48, 15.57], [-4.44, -1.48, 17.67], [-2.96, -2.96, 17.67], [-5.92, -2.96, 19.77], [-4.44, -1.47, 19.76], [-4.46, -1.48, 21.86], [-5.92, -2.95, 21.86], [-5.93, -2.91, 23.99], [-4.52, -1.46, 23.9], [-2.96, -5.92, 7.2], [-1.48, -4.44, 7.18], [-1.48, -4.44, 9.29], [-2.96, -5.92, 9.3], [-5.92, -2.96, 11.38], [-1.48, -4.44, 11.4], [-1.48, -4.44, 13.48], [-2.96, -2.96, 13.48], [-2.96, -5.92, 15.57], [-1.48, -4.44, 15.57], [-1.48, -4.44, 17.67], [-5.92, -5.92, 17.67], [-2.95, -5.92, 19.77], [-7.39, -4.45, 19.76], [-7.36, -4.44, 21.85], [-2.95, -5.94, 21.87], [-2.84, -5.93, 23.96], [-7.3, -4.42, 23.87], [-2.96, -2.96, 7.2], [-1.48, -1.48, 7.18], [-1.48, -1.48, 9.29], [-2.96, -2.96, 9.3], [-0.0, -0.0, 11.38], [-1.48, -1.48, 11.4], [-1.48, -1.48, 13.48], [-2.96, 0.0, 13.48], [-2.96, -2.96, 15.57], [-1.48, -1.48, 15.57], [-1.48, -1.48, 17.67], [-5.92, -2.96, 17.67], [-2.96, -2.96, 19.76], [-1.48, -1.48, 19.77], [-1.51, -1.48, 21.87], [-2.97, -2.97, 21.84], [-2.97, -3.02, 23.91], [-1.63, -1.51, 24.01], [-2.96, -0.0, 7.2], [-4.44, -7.4, 7.18], [-4.44, -7.4, 9.29], [-2.96, -0.0, 9.3], [-2.96, -5.92, 11.38], [-4.44, -7.4, 11.4], [-4.44, -7.4, 13.48], [-5.92, -5.92, 13.48], [-5.92, -8.88, 15.57], [-4.44, -7.4, 15.57], [-4.44, -7.4, 17.67], [0.0, 0.0, 17.67], [-5.92, -8.88, 19.76], [-4.44, -7.4, 19.76], [-4.44, -7.4, 21.86], [-5.92, -8.87, 21.87], [-3.08, -0.02, 24.01], [-4.44, -7.47, 24.16], [-0.0, -0.0, 7.2], [-7.4, -7.4, 7.18], [-7.4, -7.4, 9.29], [-0.0, -0.0, 9.3], [-5.92, -5.92, 11.38], [-7.4, -7.4, 11.4], [-7.4, -7.4, 13.48], [-2.96, -5.92, 13.48], [0.0, 0.0, 15.57], [-7.4, -7.4, 15.57], [-7.4, -7.4, 17.67], [-5.92, -8.88, 17.67], [-2.96, -8.88, 19.77], [-7.4, -7.4, 19.77], [-7.38, -7.39, 21.88], [-2.99, -8.86, 21.89], [-0.02, -0.03, 23.98], [-7.35, -7.35, 23.96], [-6.34, -5.24, 36.04], [-4.48, -4.22, 36.09], [-2.59, -3.2, 35.79], [-4.62, -4.2, 33.77], [-2.68, -3.18, 33.67], [-7.65, -5.12, 33.49], [-2.9, -3.12, 31.49], [-1.93, -5.02, 31.3], [-5.88, -3.97, 31.11], [-2.17, -4.96, 29.14], [-6.12, -3.91, 28.97], [-4.16, -2.87, 28.8], [-6.33, -3.86, 26.88], [-4.35, -2.79, 26.54], [-3.51, -4.69, 26.54], [-7.33, -8.2, 36.04], [-5.46, -7.18, 36.09], [-3.58, -6.16, 35.79], [-5.61, -7.16, 33.77], [-3.67, -6.14, 33.67], [-8.63, -8.08, 33.49], [-3.89, -6.08, 31.49], [-2.92, -7.98, 31.3], [-6.87, -6.93, 31.11], [-3.14, -7.91, 29.11], [-7.11, -6.87, 28.92], [-5.16, -5.84, 28.76], [-7.3, -6.87, 26.75], [-5.44, -5.76, 26.49], [-4.4, -7.61, 26.32], [-5.36, -2.28, 36.04], [-3.49, -1.26, 36.09], [-1.6, -0.24, 35.79], [-3.64, -1.24, 33.77], [-1.7, -0.22, 33.67], [-6.66, -2.16, 33.49], [-1.92, -0.16, 31.49], [-0.94, -2.06, 31.3], [-4.9, -1.01, 31.11], [-1.17, -1.98, 29.14], [-5.11, -0.94, 28.95], [-6.1, -8.77, 28.76], [-5.24, -0.92, 26.82], [-6.28, -8.74, 26.48], [-2.34, -1.75, 26.48]], "largest_force_eV_per_A": 0.052}, "run_times": ["structure search with the learned potential PET-MAD and D3 (153 atoms): 149 s on 16 vCPUs (Intel Xeon).", "r²SCAN+rVV10 potentials and edges of a bulk crystal in our DFT code (2 atoms): 6 s on 16 vCPUs (Intel Xeon).", "HSE06 band edges of a bulk crystal in our DFT code (2 atoms): 4 s on 16 vCPUs (AMD EPYC).", "r²SCAN+rVV10 relaxation of a slab in our DFT code, 3 runs (45 to 153 atoms): 39 to 322 s each on 16 vCPUs (AMD EPYC).", "r²SCAN+rVV10 single point of a slab in our DFT code, 3 runs (45 to 153 atoms): 28 to 339 s each on 16 vCPUs (AMD EPYC, Intel Xeon)."]}